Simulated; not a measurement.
{"subject": "A substitution in water: the Si–O bond of Si(OH)₃–OH, attacked in water by water, helped by H₂SO₄, with 3 further water molecules", "context": "The molecule can be a dissolved product of etching. The etchant is met in hot sulfuric acid. Clusters and etchants are crossed systematically, so this needn't be a workable etch, and one step's rate isn't a film's etch rate.", "cluster_smiles": "O[Si:1](O)(O)[OH:2]", "etchant_smiles": "[OH2:3].OS(O)(=O)=O", "numbered_atoms": "1 is the centre, 2 leaves it, and 3 or an atom like it attacks. Protons on N, O, S and halogens are free to move, so the names are of the starting forms.", "total_charge": 0, "method": {"search": "A learned potential (OrbMol-v2), with a correction for the solvent that we fitted to DFT, searched at random for the complexes, intermediates and saddles, with protons passing directly or by way of the other molecules. It kept only paths on which the named etchant breaks the named bond, though a water may bind the centre too, and which leave the cluster's other bonds whole. So an attack by another of the molecules, on another bond or on a capping group may be faster. Most of that search ran on a quicker network that we taught to copy the potential, which then refined the lowest. All structures are closed shells, so no path by way of radicals, or of the solid's own electrons and holes, was searched.", "structures_and_vibrations": "B3LYP-D4 in PySCF, in a C-PCM continuum of water with SMD's radii (but at least 2 Å for metals), then converged the lowest candidates, followed each saddle downhill to both its ends by relaxations in short steps, and gave the vibrations, by differences of its forces. Its basis is def2-SVP on H to F, and def2-TZVP on heavier atoms without the main groups' f functions, with diffuse functions on N, chalcogens and halogens. Every structure, vibration and energy here is from DFT or beyond. ", "energies": "Final energies are single points by PySCF, in the def2-TZVPD basis with density fitting, in SMD's continuum of water at 25 °C, with SMD18's radii for Br and I and at least 2 Å for each metal. Elements past Kr have def2's scalar-relativistic core potentials, and there is no other relativity, no spin–orbit coupling and no counterpoise correction. The second continuum is C-PCM, with 1.2 times the van der Waals radii (1.32 Å for H, and at least 2.4 Å for metals) and no surface tensions. The values in a vacuum are on the same structures. There most ions with two or more negative charges don't bind their last electrons, which only the basis holds in.", "charges_and_bond_orders": "Charges, Wiberg's bond orders (both in intrinsic atomic orbitals) and frontier levels are ωB97M-V's in SMD. Atoms are numbered by their lines in that point's own structure, and angles are in degrees.", "free_energies": "A free energy adds to each method's energy the zero-point and thermal terms of a rigid rotor and harmonic oscillator, with Grimme's free-rotor entropy for soft modes, at 1 mol/L. Each state is the lowest arrangement that was found for it, with no symmetry number or entropy of conformers, so values are for one bond. Changes of conformer and of hydrogen bonds, the moves of protons away from an intermediate's centre or within the reactants' and products' complexes, and a metal's uptake of water are all taken to be fast.", "barriers_and_rates": "The barrier is the largest rise in free energy along the path, from the separate reactants, their complex, or any intermediate that is reached before that rise's top. B3LYP-D4, with estimated thermal terms, judges which minima off the path are so reached. But where such a minimum seemed deep enough to raise the barrier, and its way in lay within about 30 kJ/mol of that top, ωB97M-V at 25 °C settles it for all methods. Every method's barrier is along the path that is lowest by ωB97M-V, which needn't be its own lowest. Rates are Eyring's, with no tunnelling or recrossing. The continuum is that of pure water at 25 °C at every temperature, which is a rough stand-in for a hot or concentrated bath, and its own entropy is counted in the energy. Bringing molecules together costs a gas's entropy here, so a barrier from the separate reactants probably grows too fast with temperature, by roughly 15 kJ/mol in 100 K, and these rates give no reliable activation energy."}, "known_errors": "These calculations missed their check against measurements, in every method. On 31 measured rates of molecules in water, ωB97M-V's barriers are 13 kJ/mol (17%) off on average, which is over a hundredfold in rate. It orders 49 of 53 clearly different pairs of molecules' rates rightly, but its differences are about as far off as the measured ones are large. Against 19 etch rates of Si, Ge and their compounds, each taken as one site's barrier, it's 27 kJ/mol (30%) off, and orders only 16 of 21 clear pairs rightly, so it doesn't predict selectivities. Its 22 activation energies are 30 kJ/mol (51%) too low on average. No molecule tested an oxidation, fluoride's attack on Si, or any bond of Si or Ge but Si–O, and nothing tested HfO₂, ZrO₂, a low-k film or any III–V compound but AlN. For Si–O bonds, ωB97M-V's barriers are 13 kJ/mol (19%) too high on average for four methylsiloxanes with H₃O⁺ and OH⁻, but 30 (30%) too low against six etch rates of silica. Water's own path also runs in such a bath, so a barrier above water's doesn't mean that this etchant slows the step. In our own tests, three new searches in place of the one, with an earlier and less thorough way of following them up, moved 102 barriers by 4 kJ/mol (6%) on average, 13 of them by over 10, and by at most 26. Converging and vibrating the structures again in a triple-zeta basis on every atom moved 21 smaller cases' barriers by 1.2 kJ/mol (1.4%) on average, and by at most 4. The forces leave out the grid's response. Adding it, on a finer grid, moved 34 structures' free energies by 0.3 kJ/mol on average (0.4% of a typical barrier), and by at most 3.", "separate_reactants": {"about": "The zero of every level is the cluster alone at 1 mol/L, and the etchant together with its waters at 1 mol/L, each in the continuum. That leaves out the coming together of HSO₄⁻ and H₃O⁺ from a dilute bath, whose free energy is +13 kJ/mol by ωB97M-V at 1 mol/L, from three waters round each.", "cluster": {"centre": "Si2", "centre's_charge": 1.97, "centre's_neighbours": [{"atoms": "Si2–O5", "group": "OH, which leaves", "length_ang": 1.635, "bond_order": 0.75, "charge": -0.92, "hydrogen_bonds_accepted": 0}, {"atoms": "Si2–O1", "group": "OH", "length_ang": 1.635, "bond_order": 0.75, "charge": -0.92, "hydrogen_bonds_accepted": 0, "angle_from_the_leaving_atom": 114}, {"atoms": "Si2–O3", "group": "OH", "length_ang": 1.635, "bond_order": 0.75, "charge": -0.92, "hydrogen_bonds_accepted": 0, "angle_from_the_leaving_atom": 101}, {"atoms": "Si2–O4", "group": "OH", "length_ang": 1.635, "bond_order": 0.75, "charge": -0.92, "hydrogen_bonds_accepted": 0, "angle_from_the_leaving_atom": 114}], "highest_filled_eV": -11.397, "lowest_empty_eV": 0.559}, "etchant_with_its_waters": {"molecules": "HSO₄⁻ + H₃O⁺ + 3 H₂O", "highest_filled_eV": -10.392}}, "mechanism": "associative: the centre takes a new group, and the bond breaks afterwards", "lowest_path_found": [{"point": "the reactants' complex", "molecules": "SiH₄O₄ + HSO₄⁻ + H₃O⁺ + 3 H₂O", "free_energy_at_25_C_kJ_per_mol": {"ωB97M-V": 16.5, "PBE0-D3(BJ)": 11.1, "r²SCAN-D4": 9.7, "LC-ωPBE-D3(BJ)": 18.9, "ωB97M-V in C-PCM": 11.6}, "energy_without_thermal_terms_by_ωB97M-V_kJ_per_mol": -51.3, "centre": "Si2", "centre's_charge": 1.95, "centre's_neighbours": [{"atoms": "Si2–O5", "group": "OH, which leaves", "length_ang": 1.65, "bond_order": 0.71, "charge": -0.89, "hydrogen_bonds_accepted": 1}, {"atoms": "Si2–O1", "group": "OH", "length_ang": 1.627, "bond_order": 0.78, "charge": -0.93, "hydrogen_bonds_accepted": 0, "angle_from_the_leaving_atom": 107}, {"atoms": "Si2–O3", "group": "OH", "length_ang": 1.644, "bond_order": 0.72, "charge": -0.9, "hydrogen_bonds_accepted": 1, "angle_from_the_leaving_atom": 110}, {"atoms": "Si2–O4", "group": "OH", "length_ang": 1.626, "bond_order": 0.77, "charge": -0.91, "hydrogen_bonds_accepted": 0, "angle_from_the_leaving_atom": 113}]}, {"point": "saddle 1", "what": "Between the two ends of its descents, Si2–O12 forms and H18 moves from O6 to O5.", "unstable_mode_per_cm": "161i", "that_mode_mostly_changes": ["Si2–O12"], "free_energy_at_25_C_kJ_per_mol": {"ωB97M-V": 51.1, "PBE0-D3(BJ)": 55.3, "r²SCAN-D4": 49.9, "LC-ωPBE-D3(BJ)": 54.9, "ωB97M-V in C-PCM": 46.1}, "energy_without_thermal_terms_by_ωB97M-V_kJ_per_mol": -9.0, "note": "By ωB97M-V, with the thermal terms, it lies under a neighbouring minimum, and so is no barrier from that side.", "centre": "Si2", "centre's_charge": 1.91, "centre's_neighbours": [{"atoms": "Si2–O5", "group": "OH₂, which leaves", "length_ang": 1.747, "bond_order": 0.52, "charge": -0.73, "hydrogen_bonds_accepted": 0}, {"atoms": "Si2–O1", "group": "OH", "length_ang": 1.63, "bond_order": 0.77, "charge": -0.9, "hydrogen_bonds_accepted": 0, "angle_from_the_leaving_atom": 95}, {"atoms": "Si2–O3", "group": "OH", "length_ang": 1.651, "bond_order": 0.71, "charge": -0.88, "hydrogen_bonds_accepted": 1, "angle_from_the_leaving_atom": 96}, {"atoms": "Si2–O4", "group": "OH", "length_ang": 1.62, "bond_order": 0.79, "charge": -0.93, "hydrogen_bonds_accepted": 0, "angle_from_the_leaving_atom": 95}, {"atoms": "Si2–O12", "group": "OH₂", "length_ang": 2.295, "bond_order": 0.22, "charge": -0.74, "hydrogen_bonds_accepted": 0, "angle_from_the_leaving_atom": 178}], "other_changing_bonds": [{"atoms": "O5–H18", "length_ang": 1.038, "bond_order": 0.62}, {"atoms": "O6–H18", "length_ang": 1.506, "bond_order": 0.2}]}, {"point": "intermediate 1", "what": "an adduct", "molecules": "SiH₇O₅⁺ + HSO₄⁻ + 3 H₂O", "free_energy_at_25_C_kJ_per_mol": {"ωB97M-V": 51.2, "PBE0-D3(BJ)": 55.9, "r²SCAN-D4": 49.2, "LC-ωPBE-D3(BJ)": 54.5, "ωB97M-V in C-PCM": 46.7}, "energy_without_thermal_terms_by_ωB97M-V_kJ_per_mol": -21.3, "centre": "Si2", "centre's_charge": 1.89, "centre's_neighbours": [{"atoms": "Si2–O5", "group": "OH₂, which leaves", "length_ang": 1.851, "bond_order": 0.42, "charge": -0.7, "hydrogen_bonds_accepted": 0}, {"atoms": "Si2–O1", "group": "OH", "length_ang": 1.645, "bond_order": 0.75, "charge": -0.91, "hydrogen_bonds_accepted": 0, "angle_from_the_leaving_atom": 88}, {"atoms": "Si2–O3", "group": "OH", "length_ang": 1.666, "bond_order": 0.69, "charge": -0.89, "hydrogen_bonds_accepted": 1, "angle_from_the_leaving_atom": 90}, {"atoms": "Si2–O4", "group": "OH", "length_ang": 1.639, "bond_order": 0.76, "charge": -0.93, "hydrogen_bonds_accepted": 0, "angle_from_the_leaving_atom": 87}, {"atoms": "Si2–O12", "group": "OH₂", "length_ang": 1.894, "bond_order": 0.42, "charge": -0.71, "hydrogen_bonds_accepted": 0, "angle_from_the_leaving_atom": 179}]}, {"point": "saddle 2", "what": "Between the two ends of its descents, H20 moves from O14 to O6.", "unstable_mode_per_cm": "565i", "that_mode_mostly_changes": ["O6–H20", "O14–H20"], "free_energy_at_25_C_kJ_per_mol": {"ωB97M-V": 52.9, "PBE0-D3(BJ)": 54.2, "r²SCAN-D4": 46.1, "LC-ωPBE-D3(BJ)": 54.5, "ωB97M-V in C-PCM": 47.2}, "energy_without_thermal_terms_by_ωB97M-V_kJ_per_mol": -10.9, "note": "By ωB97M-V, with the thermal terms, it lies under a neighbouring minimum, and so is no barrier from that side.", "centre": "Si2", "centre's_charge": 1.9, "centre's_neighbours": [{"atoms": "Si2–O5", "group": "OH₂, which leaves", "length_ang": 1.921, "bond_order": 0.39, "charge": -0.7, "hydrogen_bonds_accepted": 0}, {"atoms": "Si2–O1", "group": "OH", "length_ang": 1.678, "bond_order": 0.67, "charge": -0.87, "hydrogen_bonds_accepted": 1, "angle_from_the_leaving_atom": 86}, {"atoms": "Si2–O3", "group": "OH", "length_ang": 1.647, "bond_order": 0.74, "charge": -0.91, "hydrogen_bonds_accepted": 0, "angle_from_the_leaving_atom": 91}, {"atoms": "Si2–O4", "group": "OH", "length_ang": 1.641, "bond_order": 0.75, "charge": -0.92, "hydrogen_bonds_accepted": 0, "angle_from_the_leaving_atom": 85}, {"atoms": "Si2–O14", "group": "OH₂", "length_ang": 1.802, "bond_order": 0.49, "charge": -0.77, "hydrogen_bonds_accepted": 0, "angle_from_the_leaving_atom": 176}], "other_changing_bonds": [{"atoms": "O6–H20", "length_ang": 1.232, "bond_order": 0.4}, {"atoms": "O14–H20", "length_ang": 1.189, "bond_order": 0.44}]}, {"point": "intermediate 2", "what": "an adduct", "molecules": "SiH₆O₅ + HSO₄⁻ + H₃O⁺ + 2 H₂O", "free_energy_at_25_C_kJ_per_mol": {"ωB97M-V": 56.5, "PBE0-D3(BJ)": 59.2, "r²SCAN-D4": 52.2, "LC-ωPBE-D3(BJ)": 59.6, "ωB97M-V in C-PCM": 53.0}, "energy_without_thermal_terms_by_ωB97M-V_kJ_per_mol": -14.8, "centre": "Si2", "centre's_charge": 1.89, "centre's_neighbours": [{"atoms": "Si2–O5", "group": "OH₂, which leaves", "length_ang": 1.984, "bond_order": 0.35, "charge": -0.7, "hydrogen_bonds_accepted": 0}, {"atoms": "Si2–O1", "group": "OH", "length_ang": 1.685, "bond_order": 0.65, "charge": -0.86, "hydrogen_bonds_accepted": 1, "angle_from_the_leaving_atom": 84}, {"atoms": "Si2–O3", "group": "OH", "length_ang": 1.652, "bond_order": 0.74, "charge": -0.91, "hydrogen_bonds_accepted": 0, "angle_from_the_leaving_atom": 88}, {"atoms": "Si2–O4", "group": "OH", "length_ang": 1.651, "bond_order": 0.73, "charge": -0.92, "hydrogen_bonds_accepted": 0, "angle_from_the_leaving_atom": 83}, {"atoms": "Si2–O14", "group": "OH", "length_ang": 1.741, "bond_order": 0.57, "charge": -0.86, "hydrogen_bonds_accepted": 1, "angle_from_the_leaving_atom": 175}]}, {"point": "saddle 3", "what": "Between the two ends of its descents, Si2–O5 breaks.", "unstable_mode_per_cm": "174i", "that_mode_mostly_changes": ["Si2–O5"], "free_energy_at_25_C_kJ_per_mol": {"ωB97M-V": 60.5, "PBE0-D3(BJ)": 65.0, "r²SCAN-D4": 59.1, "LC-ωPBE-D3(BJ)": 66.4, "ωB97M-V in C-PCM": 56.2}, "energy_without_thermal_terms_by_ωB97M-V_kJ_per_mol": -9.0, "centre": "Si2", "centre's_charge": 1.91, "centre's_neighbours": [{"atoms": "Si2–O5", "group": "OH₂, which leaves", "length_ang": 2.252, "bond_order": 0.22, "charge": -0.74, "hydrogen_bonds_accepted": 0}, {"atoms": "Si2–O1", "group": "OH", "length_ang": 1.671, "bond_order": 0.67, "charge": -0.86, "hydrogen_bonds_accepted": 1, "angle_from_the_leaving_atom": 81}, {"atoms": "Si2–O3", "group": "OH", "length_ang": 1.639, "bond_order": 0.76, "charge": -0.91, "hydrogen_bonds_accepted": 0, "angle_from_the_leaving_atom": 84}, {"atoms": "Si2–O4", "group": "OH", "length_ang": 1.636, "bond_order": 0.76, "charge": -0.92, "hydrogen_bonds_accepted": 0, "angle_from_the_leaving_atom": 79}, {"atoms": "Si2–O14", "group": "OH", "length_ang": 1.708, "bond_order": 0.62, "charge": -0.87, "hydrogen_bonds_accepted": 1, "angle_from_the_leaving_atom": 175}]}, {"point": "the products' complex", "molecules": "SiH₄O₄ + HSO₄⁻ + H₃O⁺ + 3 H₂O", "free_energy_at_25_C_kJ_per_mol": {"ωB97M-V": 16.5, "PBE0-D3(BJ)": 9.3, "r²SCAN-D4": 8.6, "LC-ωPBE-D3(BJ)": 16.4, "ωB97M-V in C-PCM": 12.6}, "energy_without_thermal_terms_by_ωB97M-V_kJ_per_mol": -45.1, "centre": "Si2", "centre's_charge": 1.96, "centre's_neighbours": [{"atoms": "Si2–O5", "group": "OH₂, which leaves", "length_ang": 3.769, "bond_order": 0, "charge": -0.71, "hydrogen_bonds_accepted": 2}, {"atoms": "Si2–O1", "group": "OH", "length_ang": 1.623, "bond_order": 0.78, "charge": -0.93, "hydrogen_bonds_accepted": 0}, {"atoms": "Si2–O3", "group": "OH", "length_ang": 1.629, "bond_order": 0.77, "charge": -0.91, "hydrogen_bonds_accepted": 0}, {"atoms": "Si2–O4", "group": "OH", "length_ang": 1.632, "bond_order": 0.74, "charge": -0.91, "hydrogen_bonds_accepted": 1}, {"atoms": "Si2–O12", "group": "OH", "length_ang": 1.659, "bond_order": 0.69, "charge": -0.88, "hydrogen_bonds_accepted": 1}]}], "barrier": {"at_25_C_kJ_per_mol": {"ωB97M-V": 60.5, "PBE0-D3(BJ)": 65.0, "r²SCAN-D4": 59.1, "LC-ωPBE-D3(BJ)": 66.4, "ωB97M-V in C-PCM": 56.2}, "range_over_the_methods_kJ_per_mol": 10.2, "that_range_as_percent_of_ωB97M-V's_barrier": 17, "by_ωB97M-V_it_runs": "from the separate reactants to saddle 3", "its_parts_by_ωB97M-V_kJ_per_mol": {"energy_in_a_vacuum": -99.4, "the_continuum": 90.5, "zero_point_energy": 13.8, "thermal_enthalpy": -3.0, "minus_T_times_entropy": 58.7}, "the_same_rise_by_the_structures'_B3LYP-D4_kJ_per_mol": 60.9}, "rates": [{"celsius": 25, "barrier_by_ωB97M-V_kJ_per_mol": 60.5, "log10_of_the_rate_per_second_with_1_mol_per_L_of_etchant_with_its_parts_together": {"ωB97M-V": 2.2, "PBE0-D3(BJ)": 1.4, "r²SCAN-D4": 2.4, "LC-ωPBE-D3(BJ)": 1.2, "ωB97M-V in C-PCM": 3.0}}, {"celsius": 80, "barrier_by_ωB97M-V_kJ_per_mol": 71.4, "log10_of_the_rate_per_second_with_1_mol_per_L_of_etchant_with_its_parts_together": {"ωB97M-V": 2.3, "PBE0-D3(BJ)": 1.6, "r²SCAN-D4": 2.5, "LC-ωPBE-D3(BJ)": 1.4, "ωB97M-V in C-PCM": 2.9}}, {"celsius": 160, "barrier_by_ωB97M-V_kJ_per_mol": 87.3, "log10_of_the_rate_per_second_with_1_mol_per_L_of_etchant_with_its_parts_together": {"ωB97M-V": 2.4, "PBE0-D3(BJ)": 1.9, "r²SCAN-D4": 2.6, "LC-ωPBE-D3(BJ)": 1.7, "ωB97M-V in C-PCM": 3.0}}], "another_path": {"mechanism": "associative: the centre takes a new group, and the bond breaks afterwards", "points": ["the reactants' complex", "saddle 1", "intermediate 1", {"point": "saddle 4", "what": "Between the two ends of its descents, Si2–O5 breaks and H20 moves from O14 to O6.", "unstable_mode_per_cm": "411i", "that_mode_mostly_changes": ["O14–H20", "O6–H20"], "free_energy_at_25_C_kJ_per_mol": {"PBE0-D3(BJ)": 64.4, "r²SCAN-D4": 57.2, "LC-ωPBE-D3(BJ)": 63.8, "ωB97M-V in C-PCM": 63.7}, "energy_without_thermal_terms_by_ωB97M-V_kJ_per_mol": 3.3, "centre": "Si2", "centre's_charge": 1.9, "centre's_neighbours": [{"atoms": "Si2–O5", "group": "OH₂, which leaves", "length_ang": 2.008, "bond_order": 0.34, "charge": -0.71, "hydrogen_bonds_accepted": 0}, {"atoms": "Si2–O1", "group": "OH", "length_ang": 1.65, "bond_order": 0.74, "charge": -0.91, "hydrogen_bonds_accepted": 0, "angle_from_the_leaving_atom": 88}, {"atoms": "Si2–O3", "group": "OH", "length_ang": 1.674, "bond_order": 0.67, "charge": -0.87, "hydrogen_bonds_accepted": 1, "angle_from_the_leaving_atom": 85}, {"atoms": "Si2–O4", "group": "OH", "length_ang": 1.639, "bond_order": 0.76, "charge": -0.93, "hydrogen_bonds_accepted": 0, "angle_from_the_leaving_atom": 86}, {"atoms": "Si2–O14", "group": "OH", "length_ang": 1.755, "bond_order": 0.53, "charge": -0.79, "hydrogen_bonds_accepted": 1, "angle_from_the_leaving_atom": 177}], "other_changing_bonds": [{"atoms": "O6–H20", "length_ang": 1.174, "bond_order": 0.45}, {"atoms": "O14–H20", "length_ang": 1.24, "bond_order": 0.38}]}, "the products' complex"], "barrier_at_25_C_kJ_per_mol": {"PBE0-D3(BJ)": 64.4, "r²SCAN-D4": 57.2, "LC-ωPBE-D3(BJ)": 63.8, "ωB97M-V in C-PCM": 63.7}}, "starts_in_the_search": 9598, "series": ["Si–OH, with OH or OSiH₃ on the centre, in which what changes is the number of OSiH₃ groups on the centre", "Si–OH, with OH or F on the centre, in which what changes is the number of F groups on the centre", "Si(OH)₃ bound to a precursor's leftover group, in which what changes is the group that leaves", "Si–OH, with OH or CH₃ on the centre, in which what changes is the number of CH₃ groups on the centre", "Si(OH)₃–OH with each etchant"], "structures_ang": {"the separate cluster": ["O -0.570 -1.533 0.011", "Si 0.000 -0.001 0.001", "O -1.111 1.107 -0.460", "O 1.263 -0.134 -1.029", "O 0.416 0.558 1.480", "H -1.345 -1.737 0.555", "H -1.536 1.007 -1.324", "H 1.793 0.654 -1.218", "H 1.091 0.079 1.984"], "the reactants' complex": ["O 2.730 0.557 -0.982", "Si 1.392 1.482 -0.923", "O 0.200 0.930 -1.911", "O 1.708 2.979 -1.474", "O 0.868 1.477 0.641", "O -0.358 -1.651 -1.436", "O -2.336 -0.417 0.139", "S -2.674 1.014 0.042", "O -4.079 1.294 0.228", "O -1.786 1.830 0.877", "O -2.393 1.435 -1.468", "O 1.185 -0.726 2.051", "O -1.201 -1.470 2.403", "O 1.978 -1.972 -0.064", "H 2.649 -0.377 -0.678", "H -1.423 1.317 -1.695", "H 2.259 3.577 -0.947", "H 2.436 -2.826 -0.087", "H -0.719 -2.250 -2.108", "H -1.118 -1.377 -0.876", "H -0.095 1.672 0.791", "H 1.543 -1.338 1.320", "H 1.109 0.173 1.598", "H 0.074 -0.058 -1.922", "H 0.205 -1.033 2.245", "H -1.612 -1.087 3.194", "H -1.687 -1.083 1.635", "H 1.144 -2.070 -0.589"], "saddle 1": ["O -0.249 2.554 1.449", "Si 0.014 1.177 0.617", "O -1.277 0.212 0.260", "O 1.493 0.522 0.535", "O 0.110 1.960 -0.941", "O 0.772 0.383 -2.820", "O 1.600 -4.193 2.211", "S 1.096 -3.013 1.539", "O -0.141 -2.472 2.120", "O 0.724 -3.537 0.087", "O 2.105 -1.958 1.368", "O -0.190 0.170 2.670", "O -1.799 3.503 -1.648", "O -0.421 -1.760 -1.485", "H -0.476 2.488 2.388", "H -1.754 -0.216 0.987", "H 1.697 -0.360 0.931", "H 0.410 1.362 -1.734", "H 1.734 0.285 -2.902", "H 0.443 -0.487 -2.490", "H -0.649 2.581 -1.245", "H -1.489 4.299 -2.110", "H 0.294 -2.825 -0.492", "H -0.159 -0.817 2.579", "H 0.517 0.397 3.295", "H -2.400 3.066 -2.274", "H -0.888 -1.114 -0.903", "H -1.116 -2.207 -1.994"], "intermediate 1": ["O 0.290 3.056 0.595", "Si 0.013 1.550 -0.009", "O -1.516 1.119 -0.510", "O 1.226 0.478 -0.267", "O 0.380 2.222 -1.695", "O 0.386 0.431 -3.519", "O -0.075 -3.764 2.019", "S -0.091 -2.555 1.226", "O -1.173 -1.618 1.573", "O -0.386 -3.053 -0.247", "O 1.207 -1.860 1.192", "O -0.369 0.893 1.725", "O 1.768 0.273 3.074", "O -1.206 -1.234 -1.943", "H 0.085 3.197 1.531", "H -2.180 0.933 0.172", "H 1.286 -0.322 0.299", "H 0.407 1.530 -2.462", "H -0.121 -0.304 -3.101", "H 1.277 0.079 -3.673", "H -0.139 2.988 -1.991", "H 1.789 -0.604 2.640", "H -0.684 -2.310 -0.873", "H -0.770 -0.027 1.723", "H 0.434 0.804 2.339", "H 1.655 0.090 4.020", "H -1.487 -0.420 -1.459", "H -2.005 -1.572 -2.379"], "saddle 2": ["O -1.022 1.227 -0.747", "Si -0.894 1.263 0.926", "O -1.688 2.437 1.765", "O -0.187 0.032 1.748", "O -2.458 0.149 0.952", "O 2.452 1.266 -0.347", "O 1.557 -0.281 -2.395", "S 0.622 -1.398 -2.239", "O 0.672 -1.966 -0.880", "O -0.842 -0.798 -2.404", "O 0.713 -2.392 -3.287", "O 2.332 -0.947 1.101", "O -1.790 -2.291 0.433", "O 0.574 2.298 0.777", "H -0.491 1.893 -1.213", "H -3.195 0.423 0.381", "H 0.775 -0.134 1.674", "H -2.251 -0.830 0.735", "H 2.103 0.820 -1.162", "H 1.512 1.829 0.216", "H -2.554 2.209 2.133", "H 0.874 2.744 1.585", "H 1.872 -1.483 0.416", "H 2.959 -1.535 1.548", "H -2.389 -2.742 -0.183", "H -0.982 -0.042 -1.751", "H -0.924 -2.244 -0.033", "H 2.649 0.494 0.252"], "intermediate 2": ["O -1.060 1.274 -0.711", "Si -0.899 1.294 0.966", "O -1.782 2.385 1.838", "O -0.226 0.010 1.755", "O -2.491 0.110 0.939", "O 2.460 1.196 -0.336", "O 1.526 -0.167 -2.383", "S 0.604 -1.305 -2.249", "O 0.689 -1.912 -0.910", "O -0.864 -0.719 -2.374", "O 0.701 -2.259 -3.332", "O 2.412 -0.951 1.060", "O -1.757 -2.344 0.414", "O 0.515 2.303 0.854", "H -0.520 1.946 -1.157", "H -3.197 0.374 0.325", "H 0.744 -0.067 1.754", "H -2.257 -0.853 0.721", "H 2.082 0.771 -1.169", "H 1.686 1.720 0.127", "H -2.648 2.093 2.158", "H 0.812 2.713 1.680", "H 1.910 -1.479 0.398", "H 3.180 -1.481 1.322", "H -2.339 -2.811 -0.204", "H -1.003 0.032 -1.707", "H -0.895 -2.266 -0.053", "H 2.619 0.392 0.275"], "saddle 3": ["O -1.043 1.283 -0.662", "Si -0.798 1.380 0.988", "O -1.751 2.390 1.859", "O -0.232 0.058 1.768", "O -2.632 0.072 0.966", "O 2.519 1.187 -0.371", "O 1.522 -0.140 -2.397", "S 0.606 -1.285 -2.277", "O 0.716 -1.927 -0.957", "O -0.867 -0.700 -2.359", "O 0.683 -2.207 -3.387", "O 2.304 -0.918 1.063", "O -1.705 -2.408 0.434", "O 0.587 2.369 0.858", "H -0.577 1.973 -1.162", "H -3.269 0.312 0.275", "H 0.716 -0.170 1.676", "H -2.344 -0.860 0.755", "H 2.119 0.765 -1.199", "H 1.784 1.749 0.075", "H -2.612 2.044 2.136", "H 0.913 2.778 1.674", "H 1.863 -1.472 0.378", "H 2.984 -1.464 1.487", "H -2.263 -2.936 -0.157", "H -0.997 0.028 -1.671", "H -0.860 -2.291 -0.052", "H 2.634 0.389 0.258"], "the products' complex": ["O -1.180 0.382 -1.884", "Si -1.947 0.876 -0.541", "O -3.074 1.913 -1.093", "O -0.964 1.616 0.532", "O 0.643 0.110 2.088", "O 0.233 -3.178 0.004", "O 3.489 -1.154 -1.739", "S 2.449 -0.385 -1.087", "O 1.099 -0.949 -1.308", "O 2.691 -0.142 0.339", "O 2.469 1.013 -1.810", "O -2.620 -0.388 0.296", "O -0.980 -1.864 1.779", "O 1.191 2.896 -0.636", "H -0.330 -0.106 -1.754", "H -3.686 2.326 -0.465", "H 0.964 0.414 2.951", "H 1.436 0.010 1.500", "H -0.510 -2.469 1.064", "H -0.355 -3.692 -0.572", "H -0.420 1.087 1.175", "H 0.580 -2.439 -0.554", "H 0.398 2.535 -0.174", "H -3.261 -0.955 -0.164", "H -0.297 -1.146 2.022", "H -1.694 -1.364 1.279", "H 1.730 3.308 0.058", "H 1.944 1.743 -1.305"], "saddle 4": ["O -1.733 2.365 1.285", "Si -1.001 1.069 0.573", "O -1.435 0.691 -0.999", "O -0.131 0.018 1.481", "O -2.598 -0.028 1.098", "O 2.533 2.172 1.099", "O 2.104 -0.956 -1.581", "S 0.978 -1.776 -2.044", "O 0.289 -2.429 -0.929", "O -0.069 -0.775 -2.709", "O 1.330 -2.667 -3.133", "O 2.573 -0.404 1.010", "O -2.272 -2.397 0.087", "O 0.386 1.991 0.018", "H -2.634 2.248 1.619", "H -2.517 -0.978 0.742", "H 0.839 -0.074 1.357", "H -2.744 -0.110 2.055", "H 3.173 2.619 0.519", "H 1.484 2.147 0.573", "H -2.330 0.349 -1.143", "H 0.227 2.682 -0.643", "H 2.481 -0.702 0.070", "H 3.107 -1.066 1.474", "H -1.385 -2.410 -0.343", "H -0.525 -0.193 -2.026", "H -2.906 -2.579 -0.623", "H 2.775 1.192 1.116"]}, "run_times": ["search by a learned potential (OrbMol-v2) plus a model of solvation (28 atoms): 626 s on 32 vCPUs (AMD EPYC).", "convergence of saddles, with the descents to their ends, by B3LYP-D4 in C-PCM water, in PySCF, 4 runs (28 atoms): 645 to 1,288 s each on 16 vCPUs (AMD EPYC, Intel Xeon).", "relaxation of the lowest candidates by B3LYP-D4 in C-PCM water, in PySCF, 4 runs (28 atoms): 402 to 605 s each on 16 vCPUs (AMD EPYC, Intel Xeon).", "vibrations by B3LYP-D4 in C-PCM water, in PySCF, 8 runs (28 atoms): 614 to 1,078 s each on 32 vCPUs (AMD EPYC, Intel Xeon).", "def2-TZVPD single points in PySCF, in four functionals in SMD water, and in ωB97M-V also in C-PCM and a vacuum, 9 runs (28 atoms): 583 to 910 s each on 8 vCPUs (AMD EPYC, Intel Xeon).", "search by a learned potential (OrbMol-v2) plus a model of solvation, 2 runs (3 to 9 atoms): 10 to 208 s each on 4 vCPUs (AMD EPYC).", "relaxation of the lowest candidates by B3LYP-D4 in C-PCM water, in PySCF, 2 runs (3 to 9 atoms): 17 to 57 s each on 4 vCPUs (AMD EPYC).", "vibrations by B3LYP-D4 in C-PCM water, in PySCF, 2 runs (3 to 9 atoms): 7 to 62 s each on 4 vCPUs (AMD EPYC).", "search by a learned potential (OrbMol-v2) plus a model of solvation (19 atoms): 861 s on 16 vCPUs (AMD EPYC).", "relaxation of the lowest candidates by B3LYP-D4 in C-PCM water, in PySCF (19 atoms): 231 s on 8 vCPUs (AMD EPYC).", "vibrations by B3LYP-D4 in C-PCM water, in PySCF (19 atoms): 285 s on 16 vCPUs (AMD EPYC).", "def2-TZVPD single points in PySCF, in four functionals in SMD water, and in ωB97M-V also in C-PCM and a vacuum, 3 runs (3 to 19 atoms): 18 to 340 s each on 4 vCPUs (AMD EPYC, Intel Xeon)."]}